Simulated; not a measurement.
{"series": "On bare α-Fe₂O₃(01-12), a reagent converts the oxide: one Fe atom leaves with Cl ligands, and the rest of the reagent stays", "what_changes": "the reagent", "about": "These values are gathered from the members' own records, and the series may have further members that aren't given here. A pair of members is compared in the methods that have both. The methods disagree on it if two put it in opposite orders, each by more than any stated margin, and it's otherwise too close to tell if one is within that margin. Signs are counted likewise. A percentage is null where the mean size is within the margin. Agreement between methods doesn't show that they're right.", "quantities": [{"quantity": "the energy of the conversion, in eV", "methods_and_checks": ["A model of a step in thermal atomic layer etching. Materials and reagents are varied systematically, so this pair needn't be a known or workable etch. Each value is the energy of its equation's right side less the left, so a large positive one is a very unfavourable step. What isn't in square brackets is a gas. Each gas is the one written molecule, though some would condense or form dimers, as those of Al and Ga do strongly. A conversion counts from the free reagent and the bare surface, so it includes the binding of all that stays. The merely adsorbed reagent may lie far lower, so a negative value doesn't show that the oxide is etched. Plane-wave PAW DFT, with no zero-point terms. Learned potentials proposed the structures, r²SCAN+rVV10 converged them, and any other method is a single point on those. RPBE has no dispersion term, so can put a state that dispersion binds, as it does a large adsorbed molecule, far too high. This sort of step hasn't been checked against measurements on surfaces. With two or more ligands on the atom, one search alone can miss a far lower form. "], "members": [{"member": "AlCl₃", "note": "[surface] + AlCl₃ → [converted surface] + FeCl₃. HSE06-D3(BJ) is less sure here.", "r²SCAN+rVV10": -0.48, "HSE06-D3(BJ)": -0.81, "rev-vdW-DF2": -0.27, "RPBE": -0.42, "ωB97M-V": -0.65}, {"member": "BCl₃", "note": "[surface] + BCl₃ → [converted surface] + FeCl₃. HSE06-D3(BJ) is less sure here.", "r²SCAN+rVV10": -0.17, "HSE06-D3(BJ)": -0.37, "rev-vdW-DF2": -0.13, "RPBE": -0.5}, {"member": "SiCl₄", "note": "[surface] + SiCl₄ → [converted surface, 1 Cl] + FeCl₃. By a learned potential, the surface with 1 Si in place of its Fe atom, and 1 Cl adsorbed is metastable by about 0.5 eV. HSE06-D3(BJ) is less sure here.", "r²SCAN+rVV10": -0.66, "HSE06-D3(BJ)": -1.21, "rev-vdW-DF2": -0.25, "RPBE": -0.43, "ωB97M-V": -1.0}, {"member": "TiCl₄", "note": "[surface] + TiCl₄ → [converted surface, 1 Cl] + FeCl₃. HSE06-D3(BJ) is less sure here.", "r²SCAN+rVV10": -0.81, "HSE06-D3(BJ)": -1.23, "rev-vdW-DF2": -0.49, "RPBE": -0.44, "ωB97M-V": -1.12}], "agreement": {"margin": 0.03, "all methods but RPBE": {"on_each_member's_sign": {"agree": 4, "disagree": 0}, "on_each_pair's_order": {"agree": 4, "disagree": 0, "too_close_to_tell": 2}}, "all methods": {"on_each_member's_sign": {"agree": 4, "disagree": 0}, "on_each_pair's_order": {"agree": 0, "disagree": 3, "too_close_to_tell": 3}}, "HSE06-D3(BJ) against r²SCAN+rVV10": {"on_each_member's_sign": {"agree": 4, "disagree": 0}, "on_each_pair's_order": {"agree": 5, "disagree": 0, "too_close_to_tell": 1}, "mean_difference": -0.375, "mean_absolute_difference_as_percent_of_the_mean_size": 70.8, "mean_absolute_difference_in_changes_between_members_as_percent_of_their_mean_size": 54.3}, "rev-vdW-DF2 against r²SCAN+rVV10": {"on_each_member's_sign": {"agree": 4, "disagree": 0}, "on_each_pair's_order": {"agree": 5, "disagree": 0, "too_close_to_tell": 1}, "mean_difference": 0.245, "mean_absolute_difference_as_percent_of_the_mean_size": 46.2, "mean_absolute_difference_in_changes_between_members_as_percent_of_their_mean_size": 58.1}, "ωB97M-V against r²SCAN+rVV10": {"on_each_member's_sign": {"agree": 3, "disagree": 0}, "on_each_pair's_order": {"agree": 3, "disagree": 0}, "mean_difference": -0.273, "mean_absolute_difference_as_percent_of_the_mean_size": 42.1, "mean_absolute_difference_in_changes_between_members_as_percent_of_their_mean_size": 51.5}, "RPBE against r²SCAN+rVV10": {"on_each_member's_sign": {"agree": 4, "disagree": 0}, "on_each_pair's_order": {"agree": 0, "disagree": 3, "too_close_to_tell": 3}, "mean_difference": 0.0825, "mean_absolute_difference_as_percent_of_the_mean_size": 46.7, "mean_absolute_difference_in_changes_between_members_as_percent_of_their_mean_size": 108.1}}}]}